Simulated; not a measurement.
{"material": "F-43m YNiSb(110) on Pnma LaGaO₃(001)", "family": "junctions of semiconductors and insulators", "design": {"substrate": "LaGaO3", "film": "YNiSb", "fit": 1}, "method": "One abrupt interface between two stoichiometric slabs in vacuum, at 0 K, with the film strained to the substrate. Indices are on the axes of each space group's standard setting. Each crystal was relaxed beforehand in r²SCAN+rVV10 in VASP. The learned potential PET-MAD ranked its faces and endings, and with D3 chose the arrangement, and but for magnetic metals and some other magnets set the film's thinning and inner displacements and each slab's far face, which DFT holds as they are. r²SCAN+rVV10 in our DFT code (PAW, 480 eV, dipole correction) relaxed up to 6 Å on each side of the interface, and the same atoms of each slab alone, for up to three pairs of endings. The values are those of the pair with the highest work of separation less the cost of its two cuts, which is the potential's less what the bare slabs gain in DFT. Band edges are those of the unstrained bulk crystals in HSE06, plus any spin–orbit shift from r²SCAN in VASP, lined up by the atoms' potentials in each slab's middle, and followed to the interface along any field there.", "check_against_measurements": {"summary": "The valence offsets were compared with published measurements on 103 pairs, whatever face was measured, and the conduction offsets on 40, many of them derived from measured gaps. They were 0.91 and 0.93 eV off (root mean square). Half of the valence offsets were within 0.38 eV, but 19 missed by over 1 eV, and the worst by 3.9 eV. Sorted afterwards, those with a face that is said to be made neutral by a partly filled plane, or with a warning of a field, did no better than predicting no change, and those with a gap of over 6 eV were about 1.2 eV off. The work and the dipole are unchecked. About a fifth of the library was added after this comparison: most of its magnets, ordered alloys and semimetals, every crystal of over 24 atoms, and those with Pr, Nd or a noble gas.", "properties": {"valence offset": {"bar": "missed, with a mean error in a change of 0.92 eV, against a bar of 0.35 and 1.76 for predicting no change", "least_change_taken_as_resolved": "0.95 eV"}, "conduction offset": {"bar": "missed, with a mean error in a change of 0.70 eV, against a bar of 0.35 and 1.42 for predicting no change", "least_change_taken_as_resolved": "0.95 eV"}}}, "known_limit": "Our DFT code often warns that a k-mesh, which is shifted off Γ, lacks the crystal's symmetry. For 107 bulk crystals with that warning, the HSE06 gaps were within 0.1 eV of VASP's. Its effect on the slabs is untested.", "warnings": ["Nothing tests how far the two crystals would react in time, or whether this interface could be grown. Other faces, endings or oxygen contents can give very different values."], "caution": "Some of these results are doubtful; see the notes after them.", "substrate": {"formula": "LaGaO3", "space_group": "Pnma", "lattice_lengths_A": [5.491, 7.771, 5.51], "face": "(001)", "cells_in_the_ending": 1, "outer_planes_before_relaxing": "O₂, O at 0.9 Å, La₂Ga₂ at 1.2 Å, O at 1.6 Å (the cut goes through a plane of O₄, and leaves it partly filled, with O₂)", "on_the_relaxed_bare_face": "each element's outermost atom lies at a depth of 0.0 Å for O, 0.9 Å for La and 1.0 Å for Ga", "hse06_gap_eV": 5.5, "r2scan_rvv10_gap_without_spin_orbit_coupling_eV": 4.46, "spin_orbit_coupling_included": true, "bare_ionisation_energy_eV": 7.48, "bare_electron_affinity_eV": 1.97}, "film": {"formula": "YNiSb", "space_group": "F-43m", "lattice_lengths_A": [6.312, 6.312, 6.312], "face": "(110)", "cells_in_the_ending": 1, "outer_planes_before_relaxing": "YNiSb, YNiSb at 2.2 Å", "on_the_relaxed_bare_face": "each element's outermost atom lies at a depth of 0.0 Å for Sb, 0.1 Å for Y and 0.3 Å for Ni", "note": "The lattice lengths are the unstrained crystal's, and the bare levels the strained film's.", "hse06_gap_eV": 0.4, "r2scan_rvv10_gap_without_spin_orbit_coupling_eV": 0.4, "spin_orbit_coupling_included": true, "bare_ionisation_energy_eV": 3.81, "bare_electron_affinity_eV": 3.41}, "fit": "3 cells of YNiSb(110) on 2 of LaGaO₃(001), with [1-1-2] along [010], in 85.3 Å² and 230 atoms; the film is strained by +0.5% and +0.4% in the plane and −0.2% along its normal", "values": {"valence_offset_eV": 3.7, "conduction_offset_eV": -1.4, "work_of_separation_J_per_m2": 1.72, "shortest_distance_across_A": 2.12, "interface_dipole_eV": 0.04, "alignment": "straddling (type I), with the lower conduction edge in YNiSb and the higher valence edge in YNiSb"}, "standard_errors": {"valence_offset_eV": 0.04, "conduction_offset_eV": 0.04, "interface_dipole_eV": 0.11}, "definitions": {"valence_offset_eV": "The film's valence edge less the substrate's.", "conduction_offset_eV": "The film's conduction edge less the substrate's.", "work_of_separation_J_per_m2": "The energy to part the interface into two relaxed slabs, with the film still strained.", "shortest_distance_across_A": "The shortest distance between an atom of the substrate and one of the film.", "interface_dipole_eV": "How far joining raises the film's levels against the substrate's, from where a common vacuum level puts them.", "standard_errors": "Rough allowances for tied endings, a field in a slab, charge in r²SCAN's bands or a semimetal's gap on the k-mesh. They aren't statistical, and leave out the method's own error."}, "search": ["the learned potential PET-MAD, with D3's dispersion, relaxed 48 placings of 2 pairs of endings, and has a work of separation of 1.75 J/m² for this one", "LaGaO₃ ends, before relaxing and in one cell of its face, in O₂, O at 0.9 Å, La₂Ga₂ at 1.2 Å, O at 1.6 Å (the cut goes through a plane of O₄, and leaves it partly filled, with O₂)", "YNiSb ends, before relaxing and in one cell of its face, in YNiSb, YNiSb at 2.2 Å"], "other_endings": ["in the same DFT with LaGaO₃ ending in O₂, O at 1.1 Å, La₂Ga₂ at 1.5 Å, O at 1.9 Å (the cut goes through a plane of O₄, and leaves it partly filled, with O₂), which ranks 0.00 J/m² behind: valence offset +3.62 eV, conduction offset −1.48 eV, dipole −0.19 eV and work of separation 1.72 J/m², with a bare ionisation energy of 7.63 eV for LaGaO₃ and Y–O nearest across (its joined cell's furthest atom, of O, moved 2.90 Å; less sure, for a rearranged joined cell and the start of a reaction or of mixing)", "another pair of endings ties with the first, in this ranking or in the potential's alone, so its values could have come first"], "bonding": "shortest distance across 2.12 Å (Y–O, the film's atom first); contacts within 1.17 times their covalent radii and 0.7 Å of both atoms' shortest: Y–O 5.9 per nm² at 2.12–2.33 Å, Ni–O 1.2 per nm² at 2.16 Å, Ni–Ga 1.2 per nm² at 2.31 Å, Sb–La 3.5 per nm² at 3.31–3.83 Å, Ni–La 1.2 per nm² at 3.34 Å", "structure": {"cell_A": [[0.0, 7.771, 0.0], [-10.982, 0.0, 0.0], [0.0, 0.0, 53.76]], "symbols": "O O O La Ga Ga La O O O O O O La Ga Ga La O O O O O O La Ga Ga La O O O O O O La Ga Ga La O O O O O O La Ga Ga La O O O O O O La Ga Ga La O O O O O O La Ga Ga La O O O O O O La Ga Ga La O O O O O O La Ga Ga La O O O O O O La Ga Ga La O O O O O O La Ga Ga La O O O O O O La Ga Ga La O O O O O O La Ga Ga La O O O O O O La Ga Ga La O O O Y Ni Sb Y Ni Sb Y Ni Sb Y Ni Sb Y Ni Sb Y Ni Sb Y Ni Sb Y Ni Sb Y Ni Sb Y Ni Sb Y Ni Sb Y Ni Sb Y Ni Sb Y Ni Sb Y Ni Sb Y Ni Sb Y Ni Sb Y Ni Sb Y Ni Sb Y Ni Sb Y Ni Sb Y Ni Sb Y Ni Sb Y Ni Sb Y Ni Sb Y Ni Sb Y Ni Sb Y Ni Sb Y Ni Sb Y Ni Sb", "substrate_atoms": 140, "positions_from_the_learned_potential_A": [[-0.95, 3.84, 6.6], [-0.94, 0.04, 6.6], [-3.0, 5.83, 7.21], [-5.44, 1.95, 7.52], [-2.55, 7.71, 7.6], [-2.55, 3.96, 7.6], [-0.01, 5.83, 7.52], [-2.86, 1.94, 7.66], [-4.21, 4.03, 8.76], [-4.21, 7.63, 8.76], [-1.54, 4.17, 9.21], [-1.54, 7.48, 9.2], [-0.12, 1.94, 9.93], [-2.89, 5.83, 10.3], [-5.48, 0.01, 10.32], [-5.48, 3.87, 10.32], [-2.67, 1.94, 10.29], [-5.37, 5.83, 10.66], [-3.98, 3.58, 11.56], [-3.98, 0.3, 11.56], [-1.23, 3.6, 11.84], [-1.23, 0.29, 11.84], [-2.7, 5.83, 12.7], [-5.37, 1.94, 13.05], [-2.75, 0.0, 13.08], [-2.75, 3.89, 13.08], [-0.12, 5.83, 13.11], [-2.8, 1.94, 13.46], [-4.26, 4.17, 14.31], [-4.26, 7.48, 14.31], [-1.52, 4.17, 14.6], [-1.52, 7.48, 14.6], [-0.05, 1.94, 15.45], [-2.87, 5.83, 15.8], [-5.49, 0.0, 15.83], [-5.49, 3.89, 15.83], [-2.62, 1.94, 15.86], [-5.44, 5.83, 16.21], [-3.97, 3.6, 17.07], [-3.97, 0.29, 17.07], [-1.23, 3.6, 17.36], [-1.23, 0.29, 17.36], [-2.7, 5.83, 18.21], [-5.37, 1.94, 18.56], [-2.75, 0.0, 18.59], [-2.75, 3.89, 18.59], [-0.12, 5.83, 18.62], [-2.8, 1.94, 18.97], [-4.22, 4.2, 19.89], [-4.2, 7.45, 19.91], [-1.49, 4.18, 20.12], [-1.46, 7.47, 20.05], [-0.06, 1.94, 21.06], [-2.82, 5.87, 21.4], [-5.49, 7.75, 21.38], [-5.52, 3.89, 21.32], [-2.74, 1.91, 21.4], [-5.66, 5.81, 21.74], [-4.09, 3.85, 22.7], [-4.04, 0.04, 22.69], [-1.27, 3.77, 22.89], [-1.36, 0.17, 22.7], [-2.4, 5.83, 23.98], [-5.32, 2.01, 24.07], [-2.64, 0.02, 24.22], [-2.77, 3.91, 24.14], [-10.97, 5.91, 24.09], [-2.82, 1.96, 24.11], [-4.1, 4.3, 25.45], [-4.06, 7.39, 25.46], [-6.44, 3.84, 6.6], [-6.43, 0.04, 6.6], [-8.49, 5.83, 7.21], [-10.93, 1.95, 7.52], [-8.04, 7.71, 7.6], [-8.04, 3.96, 7.6], [-5.51, 5.83, 7.52], [-8.35, 1.94, 7.66], [-9.7, 4.03, 8.76], [-9.7, 7.63, 8.76], [-7.03, 4.17, 9.21], [-7.03, 7.48, 9.2], [-5.61, 1.94, 9.93], [-8.38, 5.83, 10.3], [-10.97, 0.01, 10.32], [-10.97, 3.87, 10.32], [-8.16, 1.94, 10.29], [-10.86, 5.83, 10.66], [-9.47, 3.58, 11.56], [-9.47, 0.3, 11.56], [-6.72, 3.6, 11.84], [-6.72, 0.29, 11.84], [-8.19, 5.83, 12.7], [-10.86, 1.94, 13.05], [-8.24, 0.0, 13.08], [-8.24, 3.89, 13.08], [-5.61, 5.83, 13.11], [-8.29, 1.94, 13.46], [-9.76, 4.17, 14.31], [-9.76, 7.48, 14.31], [-7.01, 4.17, 14.6], [-7.01, 7.48, 14.6], [-5.54, 1.94, 15.45], [-8.36, 5.83, 15.8], [0.0, 0.0, 15.83], [0.0, 3.89, 15.83], [-8.11, 1.94, 15.86], [-10.93, 5.83, 16.21], [-9.46, 3.6, 17.07], [-9.46, 0.29, 17.07], [-6.72, 3.6, 17.36], [-6.72, 0.29, 17.36], [-8.19, 5.83, 18.21], [-10.86, 1.94, 18.56], [-8.24, 0.0, 18.59], [-8.24, 3.89, 18.59], [-5.61, 5.83, 18.62], [-8.29, 1.94, 18.97], [-9.73, 4.15, 19.84], [-9.67, 7.53, 19.93], [-6.96, 4.12, 20.03], [-6.97, 7.56, 20.1], [-5.32, 1.93, 21.04], [-8.3, 5.79, 21.25], [-0.03, 7.76, 21.32], [-0.01, 3.91, 21.32], [-8.19, 1.86, 21.34], [-10.86, 5.85, 21.7], [-9.54, 3.59, 22.59], [-9.57, 0.31, 22.88], [-6.89, 3.39, 22.65], [-6.77, 0.37, 22.89], [-8.23, 5.8, 23.66], [-0.07, 2.0, 23.92], [-8.17, 7.74, 24.24], [-8.21, 3.93, 23.98], [-5.58, 5.82, 24.15], [-6.65, 3.88, 25.1], [-9.24, 2.93, 25.22], [-0.82, 0.02, 25.33], [-10.72, 4.59, 47.1], [-0.59, 1.92, 46.91], [-8.91, 2.02, 47.16], [-10.69, 0.67, 44.86], [-0.62, 5.84, 44.87], [-1.55, 3.28, 44.88], [-10.7, 4.56, 42.64], [-0.63, 1.97, 42.64], [-8.87, 1.97, 42.64], [-10.7, 0.68, 40.41], [-0.63, 5.86, 40.41], [-1.55, 3.27, 40.41], [-10.7, 4.56, 38.19], [-0.63, 1.97, 38.19], [-8.87, 1.97, 38.19], [-10.7, 0.68, 35.96], [-0.63, 5.86, 35.96], [-1.55, 3.27, 35.96], [-10.7, 4.56, 33.73], [-0.63, 1.97, 33.73], [-8.87, 1.97, 33.73], [-10.71, 0.65, 31.54], [-0.66, 5.87, 31.54], [-1.55, 3.27, 31.54], [-10.69, 4.56, 29.35], [-0.6, 1.95, 29.31], [-8.91, 2.0, 29.42], [-10.61, 0.64, 27.08], [-0.53, 5.81, 27.32], [-1.43, 3.3, 27.04], [-7.06, 7.18, 47.1], [-7.92, 4.51, 46.91], [-5.24, 4.61, 47.16], [-7.03, 3.26, 44.86], [-7.94, 0.66, 44.87], [-8.87, 5.87, 44.88], [-7.04, 7.15, 42.64], [-7.95, 4.56, 42.64], [-5.21, 4.56, 42.64], [-7.04, 3.27, 40.41], [-7.95, 0.68, 40.41], [-8.87, 5.86, 40.41], [-7.04, 7.15, 38.19], [-7.95, 4.56, 38.19], [-5.21, 4.56, 38.19], [-7.04, 3.27, 35.96], [-7.95, 0.68, 35.96], [-8.87, 5.86, 35.96], [-7.04, 7.15, 33.73], [-7.95, 4.56, 33.73], [-5.21, 4.56, 33.73], [-7.0, 3.28, 31.51], [-7.95, 0.68, 31.54], [-8.85, 5.86, 31.53], [-7.09, 7.15, 29.25], [-7.94, 4.53, 29.29], [-5.26, 4.53, 29.14], [-7.62, 3.03, 26.78], [-7.47, 0.14, 26.44], [-8.88, 5.86, 27.12], [-3.4, 2.0, 47.1], [-4.26, 7.1, 46.91], [-1.58, 7.2, 47.16], [-3.37, 5.85, 44.86], [-4.28, 3.25, 44.87], [-5.21, 0.69, 44.88], [-3.38, 1.97, 42.64], [-4.29, 7.15, 42.64], [-1.55, 7.15, 42.64], [-3.38, 5.86, 40.41], [-4.29, 3.27, 40.41], [-5.21, 0.68, 40.41], [-3.38, 1.97, 38.19], [-4.29, 7.15, 38.19], [-1.55, 7.15, 38.19], [-3.38, 5.86, 35.96], [-4.29, 3.27, 35.96], [-5.21, 0.68, 35.96], [-3.38, 1.97, 33.73], [-4.29, 7.15, 33.73], [-1.55, 7.15, 33.73], [-3.4, 5.85, 31.47], [-4.29, 3.28, 31.51], [-5.21, 0.67, 31.48], [-3.32, 2.02, 29.29], [-4.31, 7.17, 29.19], [-1.57, 7.18, 29.27], [-3.31, 5.83, 26.88], [-4.31, 3.15, 27.1], [-5.23, 0.83, 27.2]], "relaxed_positions_A": [[-0.95, 3.84, 6.6], [-0.94, 0.04, 6.6], [-3.0, 5.83, 7.21], [-5.44, 1.95, 7.52], [-2.55, 7.71, 7.6], [-2.55, 3.96, 7.6], [-0.01, 5.83, 7.52], [-2.86, 1.94, 7.66], [-4.21, 4.03, 8.76], [-4.21, 7.63, 8.76], [-1.54, 4.17, 9.21], [-1.54, 7.48, 9.2], [-0.12, 1.94, 9.93], [-2.89, 5.83, 10.3], [-5.48, 0.01, 10.32], [-5.48, 3.87, 10.32], [-2.67, 1.94, 10.29], [-5.37, 5.83, 10.66], [-3.98, 3.58, 11.56], [-3.98, 0.3, 11.56], [-1.23, 3.6, 11.84], [-1.23, 0.29, 11.84], [-2.7, 5.83, 12.7], [-5.37, 1.94, 13.05], [-2.75, 0.0, 13.08], [-2.75, 3.89, 13.08], [-0.12, 5.83, 13.11], [-2.8, 1.94, 13.46], [-4.26, 4.17, 14.31], [-4.26, 7.48, 14.31], [-1.52, 4.17, 14.6], [-1.52, 7.48, 14.6], [-0.05, 1.94, 15.45], [-2.87, 5.83, 15.8], [-5.49, 0.0, 15.83], [-5.49, 3.89, 15.83], [-2.62, 1.94, 15.86], [-5.44, 5.83, 16.21], [-3.97, 3.6, 17.07], [-3.97, 0.29, 17.07], [-1.23, 3.6, 17.36], [-1.23, 0.29, 17.36], [-2.7, 5.83, 18.21], [-5.37, 1.94, 18.56], [-2.75, 0.0, 18.59], [-2.75, 3.89, 18.59], [-0.12, 5.83, 18.62], [-2.8, 1.94, 18.97], [-4.25, 4.19, 19.83], [-4.24, 7.46, 19.84], [-1.51, 4.19, 20.13], [-1.46, 7.45, 20.04], [-0.06, 1.95, 20.99], [-2.81, 5.87, 21.39], [-5.48, 7.76, 21.38], [-5.5, 3.88, 21.31], [-2.72, 1.92, 21.43], [-5.64, 5.82, 21.69], [-4.02, 3.82, 22.61], [-4.01, 0.06, 22.6], [-1.19, 3.66, 22.94], [-1.37, 0.25, 22.69], [-2.37, 5.78, 23.86], [-5.31, 2.02, 24.21], [-2.65, -0.02, 24.2], [-2.78, 3.89, 24.14], [-10.96, 5.76, 24.21], [-2.87, 1.94, 24.15], [-4.21, 4.29, 25.36], [-4.14, 7.29, 25.31], [-6.44, 3.84, 6.6], [-6.43, 0.04, 6.6], [-8.49, 5.83, 7.21], [-10.93, 1.95, 7.52], [-8.04, 7.71, 7.6], [-8.04, 3.96, 7.6], [-5.51, 5.83, 7.52], [-8.35, 1.94, 7.66], [-9.7, 4.03, 8.76], [-9.7, 7.63, 8.76], [-7.03, 4.17, 9.21], [-7.03, 7.48, 9.2], [-5.61, 1.94, 9.93], [-8.38, 5.83, 10.3], [-10.97, 0.01, 10.32], [-10.97, 3.87, 10.32], [-8.16, 1.94, 10.29], [-10.86, 5.83, 10.66], [-9.47, 3.58, 11.56], [-9.47, 0.3, 11.56], [-6.72, 3.6, 11.84], [-6.72, 0.29, 11.84], [-8.19, 5.83, 12.7], [-10.86, 1.94, 13.05], [-8.24, 0.0, 13.08], [-8.24, 3.89, 13.08], [-5.61, 5.83, 13.11], [-8.29, 1.94, 13.46], [-9.76, 4.17, 14.31], [-9.76, 7.48, 14.31], [-7.01, 4.17, 14.6], [-7.01, 7.48, 14.6], [-5.54, 1.94, 15.45], [-8.36, 5.83, 15.8], [0.0, 0.0, 15.83], [0.0, 3.89, 15.83], [-8.11, 1.94, 15.86], [-10.93, 5.83, 16.21], [-9.46, 3.6, 17.07], [-9.46, 0.29, 17.07], [-6.72, 3.6, 17.36], [-6.72, 0.29, 17.36], [-8.19, 5.83, 18.21], [-10.86, 1.94, 18.56], [-8.24, 0.0, 18.59], [-8.24, 3.89, 18.59], [-5.61, 5.83, 18.62], [-8.29, 1.94, 18.97], [-9.76, 4.18, 19.8], [-9.7, 7.5, 19.89], [-7.0, 4.13, 20.05], [-6.99, 7.55, 20.11], [-5.39, 1.93, 20.99], [-8.33, 5.81, 21.25], [-0.02, 7.76, 21.35], [0.0, 3.89, 21.33], [-8.12, 1.89, 21.33], [-10.88, 5.84, 21.77], [-9.44, 3.58, 22.49], [-9.55, 0.36, 22.76], [-6.8, 3.44, 22.7], [-6.74, 0.37, 22.95], [-8.24, 5.87, 23.68], [-0.02, 1.93, 23.99], [-8.22, 7.81, 24.21], [-8.21, 3.99, 23.93], [-5.58, 5.79, 24.08], [-6.8, 3.88, 25.19], [-9.56, 3.45, 25.14], [-0.96, -0.04, 25.33], [-11.06, 4.67, 47.18], [-0.94, 2.0, 46.99], [-9.25, 2.1, 47.25], [-11.03, 0.74, 44.95], [-0.96, 5.92, 44.95], [-1.89, 3.35, 44.97], [-11.04, 4.64, 42.73], [-0.97, 2.05, 42.73], [-9.21, 2.05, 42.72], [-11.04, 0.75, 40.5], [-0.97, 5.94, 40.5], [-1.89, 3.34, 40.5], [-11.04, 4.64, 38.27], [-0.97, 2.05, 38.27], [-9.21, 2.05, 38.27], [-11.04, 0.75, 36.04], [-0.97, 5.94, 36.05], [-1.89, 3.34, 36.04], [-11.04, 4.64, 33.82], [-0.97, 2.05, 33.82], [-9.21, 2.05, 33.82], [-11.04, 0.73, 31.61], [-1.01, 5.94, 31.63], [-1.89, 3.34, 31.62], [-11.04, 4.64, 29.46], [-0.92, 2.02, 29.41], [-9.22, 2.1, 29.49], [-10.99, 0.61, 27.2], [-0.91, 5.83, 27.41], [-1.73, 3.34, 27.12], [-7.4, 7.26, 47.18], [-8.26, 4.59, 46.99], [-5.59, 4.69, 47.25], [-7.37, 3.33, 44.95], [-8.28, 0.74, 44.95], [-9.21, 5.94, 44.97], [-7.38, 7.23, 42.73], [-8.29, 4.64, 42.73], [-5.55, 4.64, 42.72], [-7.38, 3.34, 40.5], [-8.29, 0.76, 40.5], [-9.21, 5.93, 40.5], [-7.38, 7.23, 38.27], [-8.29, 4.64, 38.27], [-5.55, 4.64, 38.27], [-7.38, 3.34, 36.04], [-8.29, 0.76, 36.05], [-9.21, 5.93, 36.04], [-7.38, 7.23, 33.82], [-8.29, 4.64, 33.82], [-5.55, 4.64, 33.82], [-7.33, 3.35, 31.6], [-8.29, 0.76, 31.61], [-9.18, 5.93, 31.62], [-7.42, 7.23, 29.33], [-8.27, 4.61, 29.41], [-5.58, 4.62, 29.22], [-8.01, 3.19, 26.78], [-7.99, 0.32, 26.49], [-9.22, 5.95, 27.27], [-3.74, 2.08, 47.18], [-4.6, 7.18, 46.99], [-1.93, 7.28, 47.25], [-3.71, 5.92, 44.95], [-4.62, 3.33, 44.95], [-5.55, 0.76, 44.97], [-3.72, 2.05, 42.73], [-4.63, 7.23, 42.73], [-1.89, 7.23, 42.72], [-3.72, 5.93, 40.5], [-4.63, 3.35, 40.5], [-5.55, 0.75, 40.5], [-3.72, 2.05, 38.27], [-4.63, 7.23, 38.27], [-1.89, 7.23, 38.27], [-3.72, 5.93, 36.04], [-4.63, 3.35, 36.05], [-5.55, 0.75, 36.04], [-3.72, 2.05, 33.82], [-4.63, 7.23, 33.82], [-1.89, 7.23, 33.82], [-3.75, 5.92, 31.55], [-4.62, 3.35, 31.59], [-5.55, 0.74, 31.58], [-3.66, 2.07, 29.36], [-4.67, 7.24, 29.28], [-1.93, 7.23, 29.37], [-3.62, 5.89, 26.94], [-4.56, 3.22, 27.21], [-5.66, 0.94, 27.32]], "largest_force_eV_per_A": 0.052}, "notes_on_the_results": {"warnings": ["LaGaO₃'s bare levels, and so the dipole, are those of its partly filled plane, and may be far from a real surface's. So may the line-up, where the crystals hardly bond.", "The joined cell has rearranged, moving an atom of O in LaGaO₃ by 2.5 Å, and another search could end elsewhere.", "The crystals have begun to react or mix, and the values include that. These atoms have lost at least half of their shortest bonds to their own crystal, and are bonded to the other: 1 O of LaGaO₃ (from Ga to Y)."]}, "run_times": ["structure search with the learned potential PET-MAD and D3 (230 atoms): 672 s on 16 vCPUs (Intel Xeon).", "r²SCAN+rVV10 potentials and edges of a bulk crystal in our DFT code, 2 runs (3 to 20 atoms): 6 to 7 s each on 16 vCPUs (AMD EPYC, Intel Xeon).", "HSE06 band edges of a bulk crystal in our DFT code (20 atoms): 12 s on 60 vCPUs (AMD EPYC).", "HSE06 band edges of a bulk crystal in our DFT code (3 atoms): 7 s on 16 vCPUs (AMD EPYC).", "r²SCAN+rVV10 relaxation of a slab in our DFT code, 5 runs (90 to 230 atoms): 119 to 3,942 s each on 16 vCPUs (Intel Xeon).", "r²SCAN+rVV10 single point of a slab in our DFT code, 5 runs (90 to 230 atoms): 55 to 1,257 s each on 16 vCPUs (Intel Xeon)."]}